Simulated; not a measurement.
{"formula": "Ni4InSi", "space_group": "Pmc2_1", "property": "plasma frequency and Fermi velocity", "method": {"name": "r²SCAN", "program": "The DFT code and BoltzTraP2 26.3.1", "known_error": "In our tests on 28 metals, its plasma frequencies missed the measured ones by 13% in the median and were mostly too high, most of all in the magnets Fe and FeSn, at 1.7 and 2.6 times the measured."}, "notes": ["BoltzTraP2 interpolated the bands from 1558 irreducible k-points. The sums over the Fermi surface are at 300 K, without spin–orbit coupling. The plasma frequency is Drude's, unscreened. All electrons are taken to have one mean free path λ, which isn't calculated. Correlations that make electrons heavier are left out."], "values": {"plasma_frequency_eV": 2.83, "rms_fermi_velocity_1e5_m_per_s": 3.36, "resistivity_times_mean_free_path_1e-16_ohm_m2": 22.0, "lowest_plasma_frequency_eV": 2.29, "highest_plasma_frequency_eV": 3.58, "resistivity_times_mean_free_path_along_best_axis_1e-16_ohm_m2": 14.2, "resistivity_times_mean_free_path_along_worst_axis_1e-16_ohm_m2": 34.1}, "structure": {"cell": {"a": 3.826, "b": 7.533, "c": 5.075}, "sites": [["Ni", "2a", 0, 0.0333, 0], ["Ni", "2a", 0, 0.2812, 0.3659], ["Ni", "2b", 0.5, 0.1588, 0.6833], ["Ni", "2b", 0.5, 0.4499, 0.1526], ["In", "2a", 0, 0.3626, 0.849], ["Si", "2b", 0.5, 0.1401, 0.2308]], "relaxed_in": "r²SCAN", "starting_structure": "a guess, made by putting other elements into a structure that a learned potential had relaxed, and scaling its cell"}, "ground_state": {"method": "r²SCAN", "program": "dft", "energy_above_hull_meV_per_atom": 108, "magnetic_order": "none"}, "notes_on_the_results": {"notes": ["The plasma frequency is 3.58 eV along a, 2.47 along b and 2.29 along c, with a root mean square of 2.83. On their own k-mesh, these sums have 0.33 states per eV and atom at the Fermi level.", "The resistivity times λ is 14.2 × 10⁻¹⁶ Ω m² along a, 27.4 along b and 34.1 along c, with a harmonic mean of 22.0."]}, "run_times": {"this_property": ["r²SCAN single point with band energies, 8 runs (12 atoms, 320 k-points): from 13 s (bands at 99 k-points) to 51 s (bands at 779 k-points) on 16 vCPUs, summing to 4.1 min.", "BoltzTraP2, band interpolation and Boltzmann transport, 4 runs (12 atoms): from 4 s (7 bands, 99 irreducible k-points) to 13 s (10 bands, 1,558 irreducible k-points) on 4 vCPUs (Intel Xeon), summing to 26 s.", "Together these used 68 vCPU-minutes."]}}